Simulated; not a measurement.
{"formula": "MgSb2F12", "space_group": "P-1", "property": "orbital make-up of the electronic states", "method": {"name": "r²SCAN+rVV10, with Löwdin's projections of the states", "program": "our DFT code", "known_error": "In our tests on 61 crystals, our DFT code and VASP agreed within 0.05 eV on a centre and 1 point on a share nine times in ten, but another choice of orbitals often changes a share by 10 to 60% of itself, and typically moves a centre by 0.1 eV, or by 0.3 for an early metal's d and 0.7 for a metal's p."}, "notes": ["Our DFT code projects the states on free atoms' orbitals, made orthogonal by Löwdin's method, and our own script averages over energy, so counts and shares are approximate.", "A shell's centre is the mean energy of the middle 80% of its filled states, over all its element's atoms, and its marks are the means around their 10% and 90% points. Its count includes its share of the bonds, so a formally empty shell has one too.", "What a shell has below the lowest energy that is counted, as in the 2s bands of N, O and F, is left out, so its count can be short.", "Energies are from the valence-band top, and states are counted down to −12 eV, or −17 for Sb 5s. A shell may have gaps between its marks, so its centre is a mean and needn't be a level. Weight in a distant band can pull a mark far out, and the centre too.", "The shares of the highest filled and the lowest empty state are means over any states that are degenerate with them. Those within 0.3 eV can differ, since a flatter band nearby can outweigh that state.", "The rest of the states lies in shells that aren't named, such as most elements' outer s, or in no orbital, as between the atoms. Most metals' empty p shells aren't projected on, so their neighbours' counts and shares take in part of that weight.", "These states are calculated without spin–orbit coupling, which would split Sb 5p.", "The remaining notes are on the crystal's structure and ground state.", "The gap of a halide in r²SCAN+rVV10 is typically 25 to 35% too narrow, by our tests."], "values": {"filled_shells": {"Sb 5s": {"electrons_per_atom": 0.6, "centre_eV": -6.98, "lower_mark_eV": -7.1, "upper_mark_eV": -5.8}, "Sb 5p": {"electrons_per_atom": 0.8, "centre_eV": -3.64, "lower_mark_eV": -4.4, "upper_mark_eV": -1.7}, "F 2p": {"electrons_per_atom": 5.6, "centre_eV": -1.65, "lower_mark_eV": -4.2, "upper_mark_eV": -0.2}}, "shares_within_0.3_eV_of_the_valence_band_top_percent": {"F 2p": 99, "the rest": 1}, "shares_within_0.3_eV_of_the_conduction_band_bottom_percent": {"Sb 5s": 47, "F 2p": 30, "Sb 5p": 1, "the rest": 22}, "shares_of_the_highest_filled_state_percent": {"F 2p": 99, "the rest": 1}, "shares_of_the_lowest_empty_state_percent": {"Sb 5s": 46, "F 2p": 28, "the rest": 25}}, "structure": {"cell": {"a": 4.933, "b": 5.337, "c": 8.507, "alpha": 74.33, "beta": 89.59, "gamma": 63}, "sites": [["Mg", "1a", 0, 0, 0], ["Sb", "2i", 0.2654, 0.5104, 0.7337], ["F", "2i", 0.0092, 0.7339, 0.8724], ["F", "2i", 0.0345, 0.2604, 0.4468], ["F", "2i", 0.0737, 0.26, 0.807], ["F", "2i", 0.4502, 0.7464, 0.0636], ["F", "2i", 0.4575, 0.7456, 0.7112], ["F", "2i", 0.4617, 0.7467, 0.3708]], "relaxed_in": "r²SCAN+rVV10", "starting_structure": "a guess, made by putting other elements into another crystal's structure, and relaxing or resizing it with learned potentials"}, "ground_state": {"method": "r²SCAN+rVV10", "program": "our DFT code", "energy_above_hull_meV_per_atom": 0, "magnetic_order": "none"}, "run_times": {"this_property": ["Our DFT code, r²SCAN+rVV10 single point with density of states (15 atoms, 108 k-points, 1,092-point k-mesh for the density of states): 39 s on 16 vCPUs (AMD EPYC)."]}}